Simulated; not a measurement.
{"kind": "the pinning of a ferroelectric domain wall by a point defect", "material": "ZrO₂", "phase": "the polar orthorhombic phase (Pca2₁), with its long axis a, its polar and spacer layers of oxygen stacked along b, and its polar axis c. Its non-polar parent is taken as the cubic fluorite", "condition": "on its own relaxed lattice", "wall": "180° wall on (010), with the tetragonal pattern kept and the polar layers in register", "domains": "B is A under the operation (−a,b,−c) about a cation's site of the cubic fluorite. The tetragonal pattern is the oxygen columns' alternating shift along a.", "route": "As the wall moves, each oxygen stays within its own tetrahedron of cations.", "defect": "a vacancy of O, with a charge of +2", "site": "at (0.25, 0.75, 0.25) of the non-polar parent's cell. The oxygen's site has 3 cation neighbours in A and 3 in B", "method": "Plane-wave PAW DFT at 0 K, with no applied field and no zero-point energy, in the DFT code, whose builds are named with the runs below. The main method is r²SCAN+rVV10, on whose forces the structures were relaxed. The periodic cell has 264 sites and two walls, and is 56 Å long. Its vectors are held at the clean cell's, midway through a step. The defect repeats every 7.3 Å along the wall, one to 54 Å², and every energy is for that area. A uniform background balances its charge, with no correction. Its images make a charged sheet, whose field can attract a wall that is more polarisable than a domain. One wall was put at 4 places, 5.1 Å apart. At each, the defect began on its own site, wherever the switching had carried that, and its diffusion wasn't searched. Deep in a domain the defect lies 15.3 Å or more from either wall. Each time DFT relaxed it, the learned potential PET-MAD then relaxed 11 shaken copies, and DFT tried the lowest other forms that it found, and those from the wall's other places, if any. PET-MAD also relaxed up to 21 starts each time with one nearby oxygen moved by about 1 Å. DFT tried up to three low forms from those, and any like forms from the other places, short of a hop, which lowered none of the structures. Switching carries the defect along, and a wall that leaves it behind wasn't calculated. A wall's stated distance leaves out any slide or lean of under a fifth of a step. At its lowest place, the host's moves and any empty site count from a clean cell whose wall lies only about there, which can shift them by 0.1 Å or more. A climbing elastic band joins each place to the next. It began on the clean wall's path, and on another too where PET-MAD found a lower one from other orders of the moving rows. The values in r²SCAN, PBEsol, LDA and HSE06 are single points on the main method's structures, stretched to each one's own lattice, which tend to agree better than separate relaxations would. At this wall the LDA can favour the form halfway through a step, where it usually has no point. So its barriers, which count from a band's ends, can lie far under its highest climbs, as they did by 21 to 69% in three alloys that are rich in Zr. The DFT code's energies are on a shifted 2×2×1 k-mesh, at a cutoff of 540 eV (510 in HSE06). Its search for lower electronic states was on for each of those points, which were closed shells, without spin.", "no_result": "Even from the middle of a domain the defect moved a wall or reversed distant rows, so this cell has no state to measure its binding from.", "run_times": ["r²SCAN+rVV10 relaxation of the unit cell, with starts or steps proposed by the learned potential PET-MAD, and its Berry phases (12 atoms): 42 s on 8 vCPUs (AMD EPYC).", "r²SCAN+rVV10 relaxations and elastic bands of a clean wall in the DFT code, with starts or steps proposed by the learned potential PET-MAD and a rough term for long-range fields (132 atoms): 6,799 s on 16 vCPUs (Intel Xeon).", "r²SCAN+rVV10 single points, with a search for lower electronic states, 3 runs (132 to 264 atoms): 1,023 to 2,686 s each on 16 vCPUs (Intel Xeon, Intel Xeon 6975P-C).", "r²SCAN+rVV10 relaxations and elastic bands of the clean wall in the defect's cell, in the DFT code, with starts or steps proposed by the learned potential PET-MAD (264 atoms): 3,686 s on 32 vCPUs (Intel Xeon).", "r²SCAN+rVV10 relaxations of the defect with the wall at one place, in the DFT code, with starts or steps proposed by the learned potential PET-MAD, 6 runs (263 atoms): 703 to 2,097 s each on 16 vCPUs (AMD EPYC, Intel Xeon).", "r²SCAN+rVV10 relaxations, where the defect's forms at the wall's places differed, from each other's, 7 runs (263 atoms): 15 to 9,288 s each on 16 vCPUs (AMD EPYC, Intel Xeon).", "a search by the learned potential PET-MAD for forms of the defect with one anion moved far, and r²SCAN+rVV10 relaxations in the DFT code of any low ones, 6 runs: 88 to 461 s each on 16 vCPUs (Intel Xeon).", "r²SCAN relaxation of the unit cell, with starts or steps proposed by the learned potential PET-MAD, and its Berry phases (12 atoms): 49 s on 8 vCPUs (AMD EPYC).", "r²SCAN single points, with a search for lower electronic states, 2 runs (263 to 264 atoms): 1,370 to 2,445 s each on 16 vCPUs (Intel Xeon).", "PBEsol relaxation of the unit cell, with starts or steps proposed by the learned potential PET-MAD, and its Berry phases (12 atoms): 51 s on 8 vCPUs (AMD EPYC).", "PBEsol single points, with a search for lower electronic states, 2 runs (263 to 264 atoms): 292 to 599 s each on 16 vCPUs (Intel Xeon).", "LDA relaxation of the unit cell, with starts or steps proposed by the learned potential PET-MAD, and its Berry phases (12 atoms): 42 s on 8 vCPUs (AMD EPYC).", "LDA single points, with a search for lower electronic states, 2 runs (263 to 264 atoms): 297 to 465 s each on 16 vCPUs (AMD EPYC, Intel Xeon).", "HSE06 relaxation of the unit cell, with starts or steps proposed by the learned potential PET-MAD (12 atoms): 51 s on 8 vCPUs (AMD EPYC).", "HSE06 single points, with a search for lower electronic states, 2 runs (263 to 264 atoms): 3,323 to 11,315 s each on 32 vCPUs (Intel Xeon)."]}